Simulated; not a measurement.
{"formula": "YIr2Ga5", "space_group": "Immm", "property": "plasma frequency and Fermi velocity", "method": {"name": "r²SCAN", "program": "The DFT code and BoltzTraP2 26.3.1", "known_error": "In our tests on 28 metals, its plasma frequencies missed the measured ones by 13% in the median and were mostly too high, most of all in the magnets Fe and FeSn, at 1.7 and 2.6 times the measured."}, "notes": ["BoltzTraP2 interpolated the bands from 268 irreducible k-points. The sums over the Fermi surface are at 300 K, without spin–orbit coupling. The plasma frequency is Drude's, unscreened. All electrons are taken to have one mean free path λ, which isn't calculated. Correlations that make electrons heavier are left out."], "values": {"plasma_frequency_eV": 4.5, "rms_fermi_velocity_1e5_m_per_s": 5.87, "resistivity_times_mean_free_path_1e-16_ohm_m2": 15.9, "lowest_plasma_frequency_eV": 4.05, "highest_plasma_frequency_eV": 4.99, "resistivity_times_mean_free_path_along_best_axis_1e-16_ohm_m2": 13.1, "resistivity_times_mean_free_path_along_worst_axis_1e-16_ohm_m2": 19.4}, "structure": {"cell": {"a": 3.849, "b": 7.439, "c": 9.811}, "sites": [["Y", "2a", 0, 0, 0], ["Ir", "4j", 0.5, 0, 0.2539], ["Ga", "2d", 0.5, 0, 0.5], ["Ga", "8l", 0, 0.1968, 0.3518]], "relaxed_in": "r²SCAN", "starting_structure": "a guess, made by putting other elements into a known structure and scaling its cell"}, "ground_state": {"method": "r²SCAN", "program": "dft", "energy_above_hull_meV_per_atom": 130, "magnetic_order": "none"}, "notes_on_the_results": {"notes": ["The plasma frequency is 4.99 eV along a, 4.41 along c and 4.05 along b, with a root mean square of 4.50. On their own k-mesh, these sums have 0.39 states per eV and atom at the Fermi level.", "The resistivity times λ is 13.1 × 10⁻¹⁶ Ω m² along a, 16.3 along c and 19.4 along b, with a harmonic mean of 15.9."]}, "run_times": {"this_property": ["r²SCAN single point with band energies (8 atoms, 320 k-points, bands at 98 k-points): 18 s on 4 vCPUs (AMD EPYC).", "r²SCAN single point with band energies, 2 runs (8 atoms, 320 k-points): 7 s (bands at 268 k-points) and 11 s (bands at 320 k-points) on 16 vCPUs (AMD EPYC).", "BoltzTraP2, band interpolation and Boltzmann transport, 2 runs (8 atoms, 5 bands): 8 s (98 irreducible k-points) and 9 s (268 irreducible k-points) on 4 vCPUs (AMD EPYC).", "Together these used 7.1 vCPU-minutes."]}}